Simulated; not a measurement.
{"reaction": "Ru(chd)(CO)2 + HCl → RuH(chd)Cl(CO)2", "what": "Oxidative addition in the gas: the metal inserts into the Cl–H bond of HCl.", "abbreviations": {"chd": "1,3-cyclohexadiene, C6H8"}, "about": "One reaction of two uncharged molecules in the gas. The first is a precursor for atomic layer or chemical vapour deposition, a fragment of one or the product of its earlier exchanges, and the other a co-reactant, etchant, by-product or radical that it may meet. Such reactions run where doses overlap, and are only analogues of those on a surface. The reaction was listed by rule, so the same pair may react faster in another way, and its molecules may never have been made. Each is taken as a monomer, though some, such as BH3 and many of Al's, dimerise. Formulas show which atoms are joined, and no multiple bonds.", "method": {"program": "PySCF 2.15.1, in Gaussian basis sets with density fitting. Elements beyond Kr have scalar-relativistic core potentials, and lighter ones no relativity.", "search": "The learned potential OrbMol-v2 searched each molecule's shapes, conformers and spins. It sought the path from random guesses with the bonds half made, and by drawing the free molecules together, and followed each saddle down on both sides. Isomers of one complex are taken to interconvert freely.", "structures": "The lowest few forms of each molecule and the lowest path's saddles were relaxed in ωB97X-D3(BJ), in def2-TZVP with def2-SVP on C and H. So were that path's intermediates, and the reactants' complex and the deepest one where the potential binds them by over 34 kJ/mol, in one whole spin. That functional also gave the harmonic vibrations (by finite differences), the dipoles, the Mayer bond orders and the Hirshfeld charges, whose free atoms are spherical, spin-restricted Hartree–Fock ones.", "energies": "Single points on those structures in def2-TZVPD, with no counterpoise correction. ωB97M-V is the main method, and each molecule has the spin that is lowest in it. Open shells are unrestricted, and so is a singlet saddle, pair's complex or molecule with a partly filled d shell, where ωB97X-D3(BJ) finds that lower. Those states were tested for stability only in that functional, from which the others start. The d⁰ molecules of Cr, Ru and Os were tested too, unless a doubt says otherwise, but are taken as open shells only where all four functionals prefer that by 8 kJ/mol or more, since exact exchange favours it. Other singlet molecules are restricted and untested. r²SCAN has no exact exchange, and usually puts barriers too low. Spin–orbit coupling is left out, but for the levels of free O, OH and halogen atoms, which are from separate first-order PBE0 runs in our DFT code.", "thermal_terms": "Ideal gases at 1 bar, of rigid rotors with unscaled harmonic vibrations, each in one conformer. The entropy of modes under about 100 cm⁻¹ is damped by Grimme's formula. All the methods share these terms.", "rates": "Transition-state theory from the free reactants over each saddle, with Eckart's tunnelling. That is in series with their meeting, as hard spheres 5 Å across, and with the products' parting, by detailed balance with such a meeting (or for a single product, with its falling apart at kT/h). They're forward rates, in the limit of high pressure, with any complex in a steady state. An error of 10 kJ/mol changes one eightfold at 300 °C. The shared entropies' error can be tenfold too, and isn't in the spread."}, "known_errors": ["Against measurements on small molecules, ωB97M-V missed three of our five marks. Its reaction enthalpies are off by 7 kJ/mol on average (8%) in 27 cases with no transition metal, which passed, and by 20 (24%) in 14 with one, which missed. Its 16 rates of abstraction are off threefold on average, which passed. Its 12 other rates are off twentyfold, and their changes between like cases by 106%, which missed. The worst are its only two of transition metals: Ti(NMe2)4 with NH3 is ten million times too slow, for no known reason, and Fe(CO)4 with H2, which changes spin, 20,000 times too fast. Its 20 activation energies are off by 7 kJ/mol (42%), which missed. In that order CCSD(T), which lacks that Ti case, is off by 6%, 16%, elevenfold, eightfold and 21%. Four more cases have no calculated rate. Nearly all the rates are of silanes and germanes, and none is of Mo, W, Ru, Rh or Ir, nor of an exchange between centres, a silylation, an addition to an oxo or a transfer of O.", "In 47 random cases with a rate, most of them small, a separate search from other random starts gave one over ten times higher in 1 (2%), by 300,000 times, and over ten times lower in 2.", "DFT refines only the potential's lowest saddle for a stage, unless that fails. "], "molecules": {"Ru(chd)(CO)2": {"spin": "singlet", "charges_e": ["Ru +0.30"], "dipole_D": 2.56, "symmetry_number": 1}, "HCl": {"spin": "singlet", "reacting_bonds": ["Cl–H 1.28 Å, order 0.99"], "charges_e": ["Cl -0.13"], "dipole_D": 1.26, "symmetry_number": 1}, "RuH(chd)Cl(CO)2": {"spin": "singlet", "reacting_bonds": ["Ru–Cl 2.45 Å, order 0.80", "Ru–H 1.59 Å, order 0.79"], "charges_e": ["Ru +0.31"], "dipole_D": 5.37, "symmetry_number": 1}}, "the_parted_bond_in_the_product": "Cl–H 3.95 Å, order 0.03", "reaction_enthalpy_at_298_K_kJ_mol": {"ωB97M-V": -107.8, "PW6B95-D3(BJ)": -95.2, "PBE0-D3(BJ)": -94.5, "r²SCAN-D4": -99.8, "range": "13.3 kJ/mol, 13% of their mean size", "signs": "agree"}, "of_which_zero_point_kJ_mol": 10.4, "reaction_entropy_at_298_K_J_mol_K": -155.7, "ωB97M-V_reaction_free_energy_at_1_bar_kJ_mol": {"100 °C": -49.6, "200 °C": -33.8, "300 °C": -18.2, "400 °C": -2.6}, "paths": [{"whole_spin": "singlet", "tries": 208, "path": "The lowest found. A lower one may exist.", "stages": [{"saddle_between": "the reactants' complex and an intermediate with both the old and the new bonds, by descents in DFT", "imaginary_mode_cm-1": "372i", "enthalpy_over_the_free_reactants_at_298_K_kJ_mol": {"ωB97M-V": -28.6, "PW6B95-D3(BJ)": -24.5, "PBE0-D3(BJ)": -27.7, "r²SCAN-D4": -28.8, "range": "4.3 kJ/mol, 16% of their mean size", "signs": "agree"}, "of_which_zero_point_kJ_mol": 2.8, "entropy_at_298_K_J_mol_K": -139.3, "parting": ["Cl–H 1.30 Å, order 0.87"], "forming": ["Ru–Cl 2.59 Å, order 0.35", "Ru–H 2.32 Å, order 0.05"], "charge_on_the_first_reactants_atoms_e": -0.12, "structure_Å": "Ru 0.00 0.00 0.00; C -1.09 0.25 1.80; H -2.17 0.10 1.83; C -0.18 -0.85 1.96; H -0.55 -1.87 2.07; C 1.20 -0.54 1.76; H 1.88 -1.39 1.71; C 1.80 0.74 2.34; H 2.70 1.00 1.75; H 2.16 0.55 3.37; C 0.79 1.89 2.32; H 0.49 2.17 3.35; H 1.24 2.80 1.89; C -0.46 1.51 1.52; H -1.15 2.34 1.31; C -1.44 0.47 -1.16; O -2.37 0.73 -1.78; C 0.28 -1.67 -0.89; O 0.42 -2.71 -1.36; Cl 1.82 1.47 -1.10; H 0.97 2.08 -0.32"}, {"saddle_between": "an intermediate with both the old and the new bonds and the product, by descents on the potential, whose saddle is like this one", "imaginary_mode_cm-1": "725i", "enthalpy_over_the_free_reactants_at_298_K_kJ_mol": {"ωB97M-V": -25.0, "PW6B95-D3(BJ)": -16.6, "PBE0-D3(BJ)": -25.6, "r²SCAN-D4": -30.9, "range": "14.3 kJ/mol, 58% of their mean size", "signs": "agree"}, "of_which_zero_point_kJ_mol": 0.8, "entropy_at_298_K_J_mol_K": -147.0, "parting": ["Cl–H 1.64 Å, order 0.38"], "forming": ["Ru–Cl 2.49 Å, order 0.59", "Ru–H 1.65 Å, order 0.50"], "charge_on_the_first_reactants_atoms_e": 0.19, "structure_Å": "Ru 0.00 0.00 0.00; C 0.69 0.70 1.89; H 1.23 0.06 2.59; C -0.74 0.76 1.89; H -1.34 0.09 2.52; C -1.32 1.55 0.86; H -2.40 1.44 0.71; C -0.73 2.92 0.54; H -1.11 3.26 -0.44; H -1.10 3.65 1.28; C 0.81 2.87 0.55; H 1.22 3.57 1.30; H 1.21 3.20 -0.42; C 1.30 1.46 0.84; H 2.38 1.33 0.72; C 1.44 -1.16 -0.45; O 2.35 -1.82 -0.69; C -0.20 0.75 -1.81; O -0.32 1.20 -2.85; Cl -1.85 -1.64 -0.31; H -0.52 -1.43 0.64"}], "lowest_complexes_found": [{"what": "the reactants' complex", "enthalpy_over_the_free_reactants_at_298_K_kJ_mol": {"ωB97M-V": -41.6, "PW6B95-D3(BJ)": -33.6, "PBE0-D3(BJ)": -38.8, "r²SCAN-D4": -39.2, "range": "8.0 kJ/mol, 21% of their mean size", "signs": "agree"}, "entropy_at_298_K_J_mol_K": -130.8, "parting": ["Cl–H 1.28 Å, order 0.95"], "forming": ["Ru–Cl 2.56 Å, order 0.34", "Ru–H 3.15 Å, order 0.00"], "charge_on_the_first_reactants_atoms_e": -0.16}, {"what": "an intermediate with both the old and the new bonds", "enthalpy_over_the_free_reactants_at_298_K_kJ_mol": {"ωB97M-V": -32.3, "PW6B95-D3(BJ)": -27.5, "PBE0-D3(BJ)": -33.4, "r²SCAN-D4": -36.8, "range": "9.3 kJ/mol, 29% of their mean size", "signs": "agree"}, "entropy_at_298_K_J_mol_K": -133.8, "parting": ["Cl–H 1.33 Å, order 0.80"], "forming": ["Ru–Cl 2.69 Å, order 0.33", "Ru–H 2.04 Å, order 0.14"], "charge_on_the_first_reactants_atoms_e": -0.02}]}], "rates": {"°C": [100, 200, 300, 400], "log10_rate_constant_cm3_per_molecule_and_s": {"ωB97M-V": [-10.7, -11.3, -11.6, -11.9], "PW6B95-D3(BJ)": [-11.8, -12.2, -12.4, -12.5], "PBE0-D3(BJ)": [-10.7, -11.2, -11.6, -11.9], "r²SCAN-D4": [-10.1, -10.8, -11.2, -11.5], "range": [1.7, 1.4, 1.2, 1.0]}, "ωB97M-V_log10_chance_per_collision": [-1.3, -1.9, -2.3, -2.6], "ωB97M-V_limited_at_300_°C_by": "a saddle", "ωB97M-V_tunnelling_factor_at_the_highest_saddle": [1.0, 1.0, 1.0, 1.0]}, "doubts": ["A single product has to lose its energy in collisions, so at a reactor's low pressure the rate can be far lower, or the product may fall apart in another way.", "Some of these results are doubtful; see the notes after them."], "notes_on_the_results": {"doubts": ["On the potential the singlet saddle's descent towards the products stops in a strained form, about 33 kJ/mol over them. The way between the two wasn't sought, so the barrier may be higher.", "DFT didn't confirm the potential's lowest saddle for a stage of the singlet path, so the one given is from its next, which was up to 39 kJ/mol higher.", "Its highest saddle lies below the free reactants in electronic energy, where transition-state theory overstates the rate. No barrier was sought on the way into the complex before it.", "The product's values are for its lowest isomer, whose new ligands are 155° apart. The path may end in a higher isomer that has them side by side, and no way between the two was sought."]}, "run_times": ["search over shapes, conformers and spins, with the learned potential OrbMol-v2, 3 runs (2 to 21 atoms): 10 to 162 s each on 4 vCPUs (AMD EPYC).", "ωB97X-D3(BJ) relaxations and vibrations, and single points in four functionals, in PySCF (19 atoms): 1,998 s on 8 vCPUs (AMD EPYC).", "ωB97X-D3(BJ) relaxations and vibrations, and single points in four functionals, in PySCF (2 atoms): 8 s on 4 vCPUs (AMD EPYC).", "ωB97X-D3(BJ) relaxations and vibrations, and single points in four functionals, in PySCF (21 atoms): 1,860 s on 16 vCPUs (AMD EPYC).", "search for a reaction's path, with the learned potential OrbMol-v2, 2 runs (21 atoms): 710 to 935 s each on 16 vCPUs (AMD EPYC).", "ωB97X-D3(BJ) saddle search and vibrations, and single points in four functionals, in PySCF, 2 runs (21 atoms): 1,224 to 10,860 s each on 16 vCPUs (AMD EPYC, Intel Xeon).", "ωB97X-D3(BJ) descents from a saddle, in PySCF (21 atoms): 2,455 s on 16 vCPUs (Intel Xeon).", "ωB97X-D3(BJ) relaxation of a complex, its vibrations, and single points in four functionals, in PySCF, 2 runs (21 atoms): 1,913 to 1,951 s each on 16 vCPUs (AMD EPYC, Intel Xeon)."]}